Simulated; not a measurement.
{"property": "cleavage", "host": "AlN", "host_structure": "wurtzite", "plane": "(1 1 -2 2)", "series": ["The cleavage of wurtzite AlN", "The cleavage of wurtzite crystals on (1 1 -2 2)"], "definition": "The work of separation is the energy to part the crystal at a cut, per unit area, and so is the sum of the two new faces' energies. The rigid one moves the two sides apart with no atom relaxed, and the traction is its slope with the opening. The cut is the one with the lowest relaxed work that was found in the plane's own cell, and the lowest work also counts any wider cell that was searched. Griffith's toughness is the stress intensity at which a sharp mode-I crack on this plane releases the lowest work, by anisotropic elasticity in plane strain. It is given as a range over the directions of the crack's front. It leaves out lattice trapping and plastic flow, so a ductile metal's real toughness is far higher. The z axis is the plane's normal, so a slab's upper face is (1 1 -2 2).", "method": "r²SCAN in VASP 6.6.1 (a patched build), on 56 atoms that are 18.4 Å thick, in a cell of 5.38 × 5.86 Å, with about 12.5 Å of vacuum once they're apart. The learned potential PET-MAD ranked 9 cuts of the plane's own cell, and searched the lowest for other forms, in 186 relaxations from shakes and bursts of heat. No wider cell was searched. r²SCAN then relaxed the starts that are listed, and every value and structure here is DFT's. No atom was added or removed, and a reconstruction of a longer period would be missed. Forms in which N or O pairs as in a molecule were left out, where there was any other. Proposed forms in which a layer peels off were left out, since in a metastable crystal they begin another phase. So were clean faces on which the search's heat or hard shakes had put an atom on another element's site, or sunk one metal below another, which takes diffusion. The slab's middle, with 12 of its atoms, was held as in the crystal. The rest was relaxed on 16 k-points, and the energy is on 48 k-points, with Gaussian smearing of 0.1 eV and, where its faces differ, a dipole correction. A relaxation had that only if the slab has a gap and its two vacuum levels differ by over 1 eV. The closed cell has the same points in the plane, and its cut was opened by lengthening its third vector, with fewer points along that as it opens. All values are from plane waves to 600 eV and the PAW datasets Al and N_GW_new. Stresses were corrected for the basis's Pulay stress. Moments, parallel on each face, were tried on the atoms that lose bonds, in the rigid cut and in any low slab with a gap under 0.6 eV. A magnetic state is given if it's over 4 meV lower, so where moments are just setting in, a traction can be too high by a few per cent of the peak. PBEsol and r²SCAN+rVV10 repeated the key energies, and the traction at r²SCAN's peak, as single points on its structures, strained to their own lattices, but for r²SCAN+rVV10, which is on r²SCAN's. HSE06 repeated the relaxed work on the unstrained structures and 8 k-points, with r²SCAN's change to the finer mesh added. The other functionals had the starting moments of r²SCAN's magnetic states, and tried no others. Bader's charges are from critic2. Neighbours are listed out to 2.30 Å, or to 1.22 times the nearest one's distance if that is more, and gaps are those on the k-mesh. There is no spin–orbit coupling, zero-point motion or temperature.", "known_errors": "On the cases calculated so far, the main method missed its check against published measurements, most of them taken from abstracts or at second hand: Griffith's toughness was off by 31% (0.18 MPa√m) at the median of 37 measured planes of brittle crystals, and too low in 25, and the order was right in 92% of the pairs whose measurements differ by over 30%. The plane of lowest toughness was one that is seen to cleave most readily in 36 of 47 crystals. In a sample of planes, a finer k-mesh or a thicker slab moved the work by under 1%, but by 3% where a face reconstructs deeply. Single points in a second code, our DFT code, on the same structures gave most works within 2%, and all within about 4%. With dispersion a slab still attracts its images: twice the vacuum raised such functionals' works by up to 0.013 J/m², which is 3% of a layered crystal's. A harder search of the wider cells was then added wherever a wider form competes, except in metallic elements, but such a plane may have a still lower one. The traction is that of the cut of the lowest rigid work, and on the learned potential another cut's peak is over 10% lower in 4% of planes.", "doubts": ["Some of these results are doubtful; see the notes after them."], "rigid_work_of_separation_J_per_m2": {"r2SCAN": 8.88, "PBEsol": 8.58, "r2SCAN+rVV10": 9.27}, "relaxed_work_of_separation_J_per_m2": {"r2SCAN": 7.62, "PBEsol": 7.27, "r2SCAN+rVV10": 8.02, "HSE06": 7.57}, "agreement_on_the_lowest_work": "The methods span 0.75 J/m², or 10% of their mean size.", "peak_traction_GPa": {"r2SCAN": 60.2, "PBEsol": 56.2, "r2SCAN+rVV10": 60.8}, "agreement_on_the_traction": "The methods span 4.6 GPa, or 8% of their mean size.", "opening_at_the_peak_r2SCAN_ang": 0.64, "Griffith_toughness_r2SCAN_MPa_sqrt_m": [1.63, 1.64], "stiffness_along_the_normal_r2SCAN_GPa": 387, "cut": {"bonds_broken_in_the_cell": "4 Al–N of 1.89 Å, 2 Al–N of 1.90 Å", "outermost_atoms": "1 Al on the upper face and 1 N on the lower", "shape": "the sides interlock by 0.31 Å", "bonds_broken_per_nm2": 19.0, "rigid_work_per_broken_bond_r2SCAN_eV": 2.91}, "perfect_crystal_r2SCAN": {"space_group": "P6_3mc (186)", "conventional_cell_to_which_the_indices_refer": {"a_ang": 3.105, "c_ang": 4.975, "gamma": 120.0}, "gap_eV": 4.93, "atoms": [{"element": "N", "neighbours_ang": "3 Al at 1.887, 1 Al at 1.899", "bader_charge_e": -2.41}, {"element": "Al", "neighbours_ang": "3 N at 1.887, 1 N at 1.899", "bader_charge_e": 2.41}]}, "rigid_opening_r2SCAN": {"columns": ["opening_ang", "energy_J_per_m2", "traction_GPa", "gap_eV", "largest_moment_muB"], "rows": ["0 | 0.0 | 0.01 | 4.93 | –", "0.15 | 0.231 | 28.8 | 4.78 | –", "0.3 | 0.809 | 46.7 | 4.46 | –", "0.45 | 1.591 | 56.4 | 4.05 | –", "0.6 | 2.47 | 60.0 | 3.61 | –", "0.64 | 2.711 | 60.2 | 3.49 | –", "0.8 | 3.663 | 58.4 | 3.0 | –", "1.05 | 5.033 | 50.6 | 2.22 | –", "1.4 | 6.563 | 36.8 | 1.27 | –", "1.9 | 7.956 | 19.3 | 0.4 | 0.33", "2.6 | 8.63 | 3.77 | 0.04 | 0.6", "3.6 | 8.82 | 0.93 | 0.0 | 0.6", "apart | 8.883 | – | 0.0 | 0.6"]}, "starts_on_the_coarser_mesh_r2SCAN": [{"start": "the rigid cut", "work_J_per_m2": 8.29}, {"start": "the rigid cut", "cut": {"bonds_broken_in_the_cell": "5 Al–N of 1.89 Å, 1 Al–N of 1.90 Å", "outermost_atoms": "1 Al on both faces", "shape": "it shares one atomic plane's atoms between the sides"}, "work_J_per_m2": 8.4}, {"start": "the rigid cut", "cut": {"bonds_broken_in_the_cell": "4 Al–N of 1.89 Å, 2 Al–N of 1.90 Å", "outermost_atoms": "2 Al on the upper face and 2 N on the lower", "gap_between_its_atomic_planes_ang": 1.01}, "work_J_per_m2": 8.74}, {"start": "the potential's lowest", "cut": {"bonds_broken_in_the_cell": "5 Al–N of 1.89 Å, 1 Al–N of 1.90 Å", "outermost_atoms": "1 Al on both faces", "shape": "it shares one atomic plane's atoms between the sides"}, "work_J_per_m2": 8.44}, {"start": "the potential's lowest", "cut": {"bonds_broken_in_the_cell": "4 Al–N of 1.89 Å, 2 Al–N of 1.90 Å", "outermost_atoms": "2 Al on the upper face and 2 N on the lower", "gap_between_its_atomic_planes_ang": 1.01}, "work_J_per_m2": 8.58}, {"start": "a trial of moments", "work_J_per_m2": 7.62, "ended": "as the one given"}, {"start": "a trial of moments", "cut": {"bonds_broken_in_the_cell": "5 Al–N of 1.89 Å, 1 Al–N of 1.90 Å", "outermost_atoms": "1 Al on both faces", "shape": "it shares one atomic plane's atoms between the sides"}, "work_J_per_m2": 8.0}, {"start": "a trial of moments", "cut": {"bonds_broken_in_the_cell": "4 Al–N of 1.89 Å, 2 Al–N of 1.90 Å", "outermost_atoms": "2 Al on the upper face and 2 N on the lower", "gap_between_its_atomic_planes_ang": 1.01}, "work_J_per_m2": 8.57}, {"start": "a trial of moments", "cut": {"bonds_broken_in_the_cell": "5 Al–N of 1.89 Å, 1 Al–N of 1.90 Å", "outermost_atoms": "1 Al on both faces", "shape": "it shares one atomic plane's atoms between the sides"}, "work_J_per_m2": 8.41}, {"start": "a trial of moments on every atom", "cut": {"bonds_broken_in_the_cell": "5 Al–N of 1.89 Å, 1 Al–N of 1.90 Å", "outermost_atoms": "1 Al on both faces", "shape": "it shares one atomic plane's atoms between the sides"}, "work_J_per_m2": 8.41}, {"start": "a trial of moments", "cut": {"bonds_broken_in_the_cell": "4 Al–N of 1.89 Å, 2 Al–N of 1.90 Å", "outermost_atoms": "2 Al on the upper face and 2 N on the lower", "gap_between_its_atomic_planes_ang": 1.01}, "work_J_per_m2": 8.53}, {"start": "a shake of the best", "work_J_per_m2": 7.62}], "relaxed_slab_r2SCAN": {"slab_gap_eV": 0.0, "work_function_eV": {"upper_face": 3.54, "lower_face": 5.04}, "moment_muB_per_cell": 2.0, "outermost_atoms_of_the_upper_face": [{"element": "N", "depth_ang": 0.0, "moved_outwards_ang": -0.01, "moved_sideways_ang": 0.21, "neighbours_ang": "1 Al at 1.775, 1 Al at 1.833, 1 Al at 1.884", "bader_charge_e": -2.31, "moment_muB": 0.05}, {"element": "Al", "depth_ang": 0.26, "moved_outwards_ang": -0.58, "moved_sideways_ang": 0.84, "neighbours_ang": "1 N at 1.775, 1 N at 1.827, 1 N at 1.902", "bader_charge_e": 2.29, "moment_muB": 0.0}, {"element": "Al", "depth_ang": 0.93, "moved_outwards_ang": 0.07, "moved_sideways_ang": 0.15, "neighbours_ang": "1 N at 1.833, 1 N at 1.883, 1 N at 1.914", "bader_charge_e": 2.03, "moment_muB": 0.04}, {"element": "Al", "depth_ang": 1.0, "moved_outwards_ang": -0.01, "moved_sideways_ang": 0.26, "neighbours_ang": "2 N at 1.880, 1 N at 1.946", "bader_charge_e": 1.79, "moment_muB": 0.08}, {"element": "N", "depth_ang": 1.26, "moved_outwards_ang": 0.04, "moved_sideways_ang": 0.17, "neighbours_ang": "2 Al at 1.904, 2 Al at 1.944", "bader_charge_e": -2.4, "moment_muB": 0.03}], "outermost_atoms_of_the_lower_face": [{"element": "N", "depth_ang": 0.0, "moved_outwards_ang": -0.33, "moved_sideways_ang": 0.9, "neighbours_ang": "1 Al at 1.811, 1 Al at 1.892, 1 Al at 2.061", "bader_charge_e": -1.88, "moment_muB": 0.44}, {"element": "Al", "depth_ang": 0.19, "moved_outwards_ang": -0.21, "moved_sideways_ang": 0.21, "neighbours_ang": "1 N at 1.784, 2 N at 1.809", "bader_charge_e": 2.31, "moment_muB": -0.01}, {"element": "N", "depth_ang": 0.94, "moved_outwards_ang": 0.04, "moved_sideways_ang": 0.22, "neighbours_ang": "1 Al at 1.784, 1 Al at 1.830, 1 Al at 1.864", "bader_charge_e": -2.21, "moment_muB": 0.15}, {"element": "N", "depth_ang": 1.1, "moved_outwards_ang": -0.11, "moved_sideways_ang": 0.17, "neighbours_ang": "1 Al at 1.807, 2 Al at 1.845", "bader_charge_e": -2.07, "moment_muB": 0.31}, {"element": "Al", "depth_ang": 1.28, "moved_outwards_ang": 0.02, "moved_sideways_ang": 0.15, "neighbours_ang": "1 N at 1.830, 1 N at 1.892, 2 N at 1.920", "bader_charge_e": 2.4, "moment_muB": -0.01}], "structure": {"cell_ang": [[5.378, 0.0, 0.0], [0.0, 5.865, 0.0], [0.0, 0.0, 31.3]], "atoms_ang": ["N 0.948 1.676 6.583", "N -0.966 3.043 7.679", "Al 6.231 -2.601 7.893", "Al -0.842 1.484 6.775", "N 3.589 0.173 7.528", "N 1.813 2.125 9.034", "Al 8.963 -3.275 9.265", "Al 1.841 0.603 7.860", "N 6.337 -0.860 8.731", "N 4.501 1.222 10.210", "Al 11.633 -4.110 10.565", "Al 4.491 -0.392 9.058", "N 8.987 -1.633 10.214", "N 7.164 0.412 11.521", "Al 14.340 -4.958 11.808", "Al 7.175 -1.180 10.441", "N 11.647 -2.470 11.528", "N 9.856 -0.389 12.863", "Al 17.029 -5.772 13.131", "Al 9.857 -1.983 11.829", "N 14.343 -3.329 12.838", "N 12.548 -1.220 14.152", "Al 19.719 -6.585 14.464", "Al 12.551 -2.824 13.129", "N 17.030 -4.152 14.152", "N 15.237 -2.042 15.469", "Al 22.407 -7.407 15.781", "Al 15.237 -3.652 14.464", "N 19.719 -4.974 15.469", "N 17.926 -2.864 16.786", "Al 25.096 -8.229 17.098", "Al 17.926 -4.474 15.781", "N 22.407 -5.796 16.786", "N 20.617 -3.691 18.121", "Al 27.786 -9.053 18.410", "Al 20.615 -5.296 17.098", "N 25.097 -6.611 18.121", "N 23.297 -4.525 19.425", "Al 30.466 -9.903 19.719", "Al 23.299 -6.126 18.397", "N 27.781 -7.431 19.448", "N 25.973 -5.334 20.813", "Al 33.170 -10.751 21.035", "Al 25.983 -6.929 19.733", "N 30.462 -8.270 20.690", "N 28.708 -6.165 22.116", "Al 35.872 -11.459 22.504", "Al 28.698 -7.777 21.053", "N 33.153 -9.132 22.008", "N 31.393 -7.028 23.396", "Al 38.575 -12.488 23.749", "Al 31.402 -8.631 22.220", "N 35.800 -9.746 23.415", "N 33.980 -7.995 24.678", "Al 41.108 -13.996 24.416", "Al 33.878 -9.588 23.677"]}}, "notes_on_the_results": {"doubts": ["The clean slab's relaxation reaches its held middle, whose bonds changed by up to 1.3% and whose forces reach 0.7 eV/Å. So a thicker slab may give a lower work.", "The clean slab relaxed without the dipole correction, though its faces' levels differ by 1.5 eV. With it its ions would move a little, and those levels with them.", "The cut's two faces differ, and charge or a field can pass between them through so thin a slab. The work may then depend on its thickness. The rigid cut has no gap, as is usual for a polar cut, whose work may be much lower with a stepped cut in a larger cell than was searched."]}, "run_times": ["r²SCAN relaxation of the crystal, in VASP (4 atoms): 196 s on 16 vCPUs (AMD EPYC).", "a search of cuts and their faces on the learned potential PET-MAD (56 atoms): 818 s on 16 vCPUs (AMD EPYC).", "r²SCAN relaxation of a slab, in VASP, 11 runs (56 atoms): 1,298 to 13,345 s each on 32 vCPUs (AMD EPYC, Intel Xeon).", "r²SCAN trial of moments, in VASP (56 atoms): 8,260 s on 32 vCPUs (AMD EPYC).", "r²SCAN relaxation of a slab, from a shake, in VASP (56 atoms): 4,609 s on 32 vCPUs (AMD EPYC).", "r²SCAN single point of a slab, in VASP, 6 runs (56 atoms): 582 to 5,339 s each on 32 vCPUs (AMD EPYC, Intel Xeon).", "r²SCAN single point of the closed cell, in VASP, 2 runs (56 atoms): 268 to 757 s each on 32 vCPUs (AMD EPYC).", "r²SCAN single point of a partly opened cut, in VASP, 11 runs (56 atoms): 975 to 3,915 s each on 32 vCPUs (AMD EPYC, Intel Xeon).", "PBEsol relaxation of the crystal, in VASP (4 atoms): 38 s on 16 vCPUs (AMD EPYC).", "PBEsol single point of the closed cell, in VASP (56 atoms): 247 s on 32 vCPUs (Intel Xeon).", "PBEsol single point of a slab, in VASP, 3 runs (56 atoms): 1,710 to 4,385 s each on 32 vCPUs (AMD EPYC, Intel Xeon).", "PBEsol single point of a partly opened cut, in VASP (56 atoms): 603 s on 32 vCPUs (AMD EPYC).", "r²SCAN+rVV10 single point of the closed cell, in VASP (56 atoms): 468 s on 32 vCPUs (AMD EPYC).", "r²SCAN+rVV10 single point of a slab, in VASP, 2 runs (56 atoms): 4,225 to 4,559 s each on 32 vCPUs (AMD EPYC).", "r²SCAN+rVV10 single point of a partly opened cut, in VASP (56 atoms): 1,251 s on 32 vCPUs (AMD EPYC).", "HSE06 single point of the closed cell, in VASP (56 atoms): 2,632 s on 32 vCPUs (AMD EPYC).", "HSE06 single point of a slab, in VASP (56 atoms): 22,339 s on 32 vCPUs (AMD EPYC).", "r²SCAN phonons and stiffness of the unstrained crystal, in VASP (32 atoms): 849 s on 32 vCPUs (AMD EPYC)."]}